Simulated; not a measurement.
{"property": "segregation of a dopant, solute or vacancy to a planar fault", "host": "RhAl", "host_structure": "B2", "fault": "antiphase boundary on (1 1 0), with a shift of 1/2[1 -1 1]", "guest": "Zr on a site of Al", "series": ["Guests on sites of Al at the antiphase boundary on (1 1 0), with a shift of 1/2[1 -1 1] in B2 RhAl"], "definition": "A segregation energy is that of the cell with the guest at a site, less that with it at the reference, 11.6 Å from the fault's middle. A negative one means that the fault binds the guest. As the clean fault relaxed, its two sides moved 0.8 Å sideways from the ideal structure's.", "method": "r²SCAN, with plane waves and PAW, in a fixed periodic cell of 132 sites, in which the faults lie 23 Å apart and the guest 8.4 Å from its images. The learned potential PET-MAD, which knows no charge, relaxed 15 starts, with the guest or its neighbours pushed off each site. r²SCAN relaxed every atom, from each ideal site, keeping each start's symmetry. The plane waves faded out smoothly about a cutoff of 450 eV, with Gaussian smearing of 0.2 eV, and energies are taken to zero width. It was relaxed on 3×3×1 k-points, and its energy is on 9×8×2. The DFT code's search for lower electronic states ran on each final structure, on the coarser mesh, and included magnetic ones. PBEsol and RPBE repeated the main sites as single points on r²SCAN's structures, at 360 and 360 eV. The structures were scaled by 0.998 for PBEsol and 1.014 for RPBE, which brings the pure host to that functional's own volume. There is no spin–orbit coupling, and no vibration or temperature. Neighbours are listed out to 3.15 Å, or to 1.22 times the nearest one's distance if that is more.", "known_errors": "These segregation energies haven't been checked against measurements. Wider or longer cells, or denser k-meshes, moved the energies of ten substitutional solutes in nonmagnetic elemental metals by 0.005 eV (5%) on average, and at most by 0.02. Larger cells weren't tried in compounds. A search with three times the starts and no symmetry changed one of 13 cases drawn at random, none of them an interstitial, by over 0.01 eV. That was Ni in TiN, by 0.06, which can leave its site in several directions. A metal's expansion is an estimate, corrected by the finer mesh's stress and a guessed stiffness, and can differ by 0.05 Å from its relaxed structure's.", "segregation_energy_on_the_site_nearest_the_fault's_middle_eV": {"r2SCAN": -0.691, "PBEsol": -0.593, "RPBE": -0.558}, "agreement": "The methods agree on the sign. They span 0.133, or 22% of their mean size.", "sites": [{"height_ang": 1.07, "segregation_energy_eV": {"r2SCAN": -0.691, "PBEsol": -0.593, "RPBE": -0.558}, "r2SCAN": {"without_the_guest": {"neighbours_ang": "1 Rh at 2.560, 2 Rh at 2.568, 2 Rh at 2.594, 2 Rh at 2.648, 2 Al at 2.847, 1 Al at 2.946, 2 Al at 2.979, 1 Al at 3.026", "bader_charge_e": 2.0}, "neighbours_ang": "1 Rh at 2.590, 2 Rh at 2.619, 2 Rh at 2.671, 2 Rh at 2.740, 2 Al at 2.903, 1 Al at 3.012, 1 Al at 3.017, 1 Al at 3.039, 1 Al at 3.076", "move_off_the_site_ang": 0.07, "bader_charge_e": 1.66, "segregation_on_the_coarser_mesh_eV": -0.7}}, {"height_ang": 3.18, "segregation_energy_eV": {"r2SCAN": -0.297, "PBEsol": -0.27, "RPBE": -0.253}, "r2SCAN": {"without_the_guest": {"neighbours_ang": "2 Rh at 2.518, 4 Rh at 2.580, 2 Rh at 2.621, 1 Al at 2.946, 2 Al at 2.979, 1 Al at 2.987, 1 Al at 3.003, 1 Al at 3.026", "bader_charge_e": 2.14}, "neighbours_ang": "2 Rh at 2.599, 2 Rh at 2.637, 2 Rh at 2.644, 2 Rh at 2.701, 1 Al at 2.997, 2 Al at 3.011, 1 Al at 3.031, 2 Al at 3.051", "move_off_the_site_ang": 0.02, "bader_charge_e": 1.7, "segregation_on_the_coarser_mesh_eV": -0.304}}, {"height_ang": 5.31, "segregation_energy_eV": {"r2SCAN": -0.074}, "r2SCAN": {"without_the_guest": {"neighbours_ang": "2 Rh at 2.539, 4 Rh at 2.580, 2 Rh at 2.595, 3 Al at 2.979, 2 Al at 2.986, 1 Al at 3.003", "bader_charge_e": 2.15}, "neighbours_ang": "2 Rh at 2.610, 4 Rh at 2.639, 2 Rh at 2.669, 2 Al at 3.011, 2 Al at 3.028, 1 Al at 3.033, 1 Al at 3.041", "move_off_the_site_ang": 0.01, "bader_charge_e": 1.7, "segregation_on_the_coarser_mesh_eV": -0.088}}, {"height_ang": 9.53, "segregation_energy_eV": {"r2SCAN": 0.004}, "r2SCAN": {"without_the_guest": {"neighbours_ang": "2 Rh at 2.570, 6 Rh at 2.580, 5 Al at 2.979, 1 Al at 2.984", "bader_charge_e": 2.15}, "neighbours_ang": "6 Rh at 2.640, 2 Rh at 2.651, 2 Al at 3.013, 4 Al at 3.027", "move_off_the_site_ang": 0.0, "bader_charge_e": 1.69, "segregation_on_the_coarser_mesh_eV": -0.001}}, {"height_ang": 11.64, "role": "the reference", "stands_at_eV": 0.0, "r2SCAN": {"without_the_guest": {"neighbours_ang": "8 Rh at 2.579, 6 Al at 2.979", "bader_charge_e": 2.15}, "neighbours_ang": "4 Rh at 2.641, 4 Rh at 2.647, 2 Al at 3.012, 4 Al at 3.027", "move_off_the_site_ang": 0.0, "bader_charge_e": 1.69}}], "relaxation_volume_at_the_reference_from_the_cell's_pressure_r2SCAN_ang3": 9.8, "clean_fault_r2SCAN": {"energy_mJ_per_m2": 744, "expansion_along_the_normal_ang": 0.2, "volume_for_each_site_ang3": 13.33}, "perfect_crystal_r2SCAN": {"space_group": "Pm-3m (221)", "unstrained_cell_to_which_the_indices_refer": {"a_ang": 2.979, "b_ang": 2.979, "c_ang": 2.979, "alpha": 90.0, "beta": 90.0, "gamma": 90.0}, "bulk_modulus_at_fixed_shape_and_sites_GPa": 213}, "structures_r2SCAN": {"about": "The atoms are those nearest the guest, in Å from it, with z along the fault's normal.", "cell_ang": [[0.0, 8.425, 0.0], [-8.936, 0.0, 0.0], [-1.489, 0.828, 23.366]], "at_a_height_of_1.07_ang": ["Zr 0.000 0.000 0.000", "Rh 0.006 1.149 -2.321", "Rh 1.532 -2.119 0.145", "Rh -1.530 -2.121 0.148", "Rh -1.522 2.189 0.147", "Rh 1.526 2.189 0.149", "Rh -1.513 -0.028 2.283", "Rh 1.519 -0.028 2.282", "Al -1.549 -0.988 -2.247", "Al 1.554 -0.986 -2.247", "Al -3.011 0.018 0.058", "Al 3.016 0.019 0.056", "Al 0.003 2.094 2.202", "Al 0.003 -2.151 2.198", "Rh 0.004 -3.054 -2.252", "Rh -2.960 1.137 -2.249", "Rh 2.969 1.139 -2.251", "Al 0.004 -4.185 0.059", "Al -1.489 3.275 -2.183", "Al 1.494 3.275 -2.182", "Al -2.988 2.080 2.198", "Al 2.994 2.080 2.199", "Al -2.985 -2.139 2.198", "Al 2.990 -2.139 2.197", "Al 0.003 -0.041 4.318", "Rh 0.002 -0.890 -4.379", "Al -1.503 1.213 -4.316", "Al 1.509 1.213 -4.318"], "at_the_reference": ["Zr 0.000 0.000 0.000", "Rh 1.525 -2.156 -0.001", "Rh 1.525 2.156 -0.001", "Rh -1.525 -2.156 0.001", "Rh -1.525 2.156 0.001", "Rh 1.524 0.000 2.164", "Rh -1.524 0.000 -2.164", "Rh -1.524 0.000 2.165", "Rh 1.524 0.000 -2.165", "Al 3.012 0.000 0.000", "Al -3.012 0.000 0.000", "Al 0.000 -2.132 -2.147", "Al 0.000 2.132 2.147", "Al 0.000 -2.133 2.147", "Al 0.000 2.133 -2.147", "Al 0.000 4.213 0.000", "Al 2.985 -2.110 2.126", "Al 2.984 -2.109 -2.126", "Al 2.985 2.109 2.126", "Al 2.984 2.110 -2.126", "Al -2.984 -2.110 2.126", "Al -2.985 -2.109 -2.126", "Al -2.984 2.109 2.126", "Al -2.985 2.110 -2.126", "Al 0.000 -0.001 4.245", "Al 0.000 0.001 -4.245"]}, "run_times": ["r²SCAN relaxation of the perfect crystal, in the DFT code (2 atoms): 13 s on 8 vCPUs (AMD EPYC).", "a search of a boundary's structures on the learned potential PET-MAD (22 atoms): 45 s on 16 vCPUs (AMD EPYC).", "r²SCAN relaxation of a fault, with single points of it and of the perfect crystal, in the DFT code (22 atoms): 514 s on 16 vCPUs (AMD EPYC).", "a search of a guest's sites and forms on the learned potential PET-MAD (132 atoms): 41 s on 16 vCPUs (Intel Xeon).", "r²SCAN runs of the wide cell without a guest, in the DFT code, 2 runs (132 atoms): 329 to 385 s each on 16 vCPUs (AMD EPYC, AMD EPYC 9755).", "r²SCAN relaxation and single point of a guest at one site, in the DFT code, 5 runs (132 atoms): 897 to 3,735 s each on 16 vCPUs (AMD EPYC, Intel Xeon, Intel Xeon 6975P-C).", "PBEsol search for the perfect crystal's volume, in the DFT code (2 atoms): 5 s on 8 vCPUs (AMD EPYC).", "PBEsol single points on r²SCAN's structures, in the DFT code, 3 runs (132 atoms): 392 to 1,112 s each on 16 vCPUs (Intel Xeon 6975P-C, Intel Xeon Platinum 8488C).", "RPBE search for the perfect crystal's volume, in the DFT code (2 atoms): 7 s on 8 vCPUs (AMD EPYC).", "RPBE single points on r²SCAN's structures, in the DFT code, 3 runs (132 atoms): 449 to 1,074 s each on 16 vCPUs (AMD EPYC 9755, Intel Xeon 6975P-C)."]}